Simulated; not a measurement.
{"material": "Fddd Ag₂SO₄(001) on R-3m GeSb₂Te₄(0001)", "family": "junctions of semiconductors and insulators", "design": {"substrate": "GeSb2Te4", "film": "Ag2SO4", "fit": 1}, "method": "One abrupt interface between two stoichiometric slabs in vacuum, at 0 K, with the film strained to the substrate. Indices are on the axes of each space group's standard setting. Each crystal was relaxed beforehand in r²SCAN+rVV10 in VASP. The learned potential PET-MAD ranked its faces and endings, and with D3 chose the arrangement, and but for magnetic metals and some other magnets set the film's thinning and inner displacements and each slab's far face, which DFT holds as they are. r²SCAN+rVV10 in our DFT code (PAW, 480 eV, dipole correction) relaxed up to 6 Å on each side of the interface, and the same atoms of each slab alone, for up to three pairs of endings. The values are those of the pair with the highest work of separation less the cost of its two cuts, which is the potential's less what the bare slabs gain in DFT. Band edges are those of the unstrained bulk crystals in HSE06, plus any spin–orbit shift, lined up by the atoms' potentials in each slab's middle, and followed to the interface along any field there. The spin–orbit shifts of GeSb₂Te₄ are HSE06's own, on that build. They're how far the whole zone's edges move, against the mean potential, when the coupling is turned on. The spin–orbit shifts of Ag₂SO₄ are from r²SCAN in VASP.", "check_against_measurements": {"summary": "The valence offsets were compared with published measurements on 103 pairs, whatever face was measured, and the conduction offsets on 40, many of them derived from measured gaps. They were 0.91 and 0.93 eV off (root mean square). Half of the valence offsets were within 0.38 eV, but 19 missed by over 1 eV, and the worst by 3.9 eV. Sorted afterwards, those with a face that is said to be made neutral by a partly filled plane, or with a warning of a field, did no better than predicting no change, and those with a gap of over 6 eV were about 1.2 eV off. The work and the dipole are unchecked. About a fifth of the library was added after this comparison: most of its magnets, ordered alloys and semimetals, every crystal of over 24 atoms, and those with Pr, Nd or a noble gas.", "properties": {"valence offset": {"bar": "missed, with a mean error in a change of 0.92 eV, against a bar of 0.35 and 1.76 for predicting no change", "least_change_taken_as_resolved": "0.95 eV"}, "conduction offset": {"bar": "missed, with a mean error in a change of 0.70 eV, against a bar of 0.35 and 1.42 for predicting no change", "least_change_taken_as_resolved": "0.95 eV"}}}, "known_limit": "Our DFT code often warns that a k-mesh, which is shifted off Γ, lacks the crystal's symmetry. For 107 bulk crystals with that warning, the HSE06 gaps were within 0.1 eV of VASP's. Its effect on the slabs is untested.", "warnings": ["GeSb₂Te₄ is a small ordered cell, which stands for a crystal whose mixed atoms are usually disordered. Its gap and band edges may differ from a random one's by a few tenths of an eV.", "Nothing tests how far the two crystals would react in time, or whether this interface could be grown. Other faces, endings or oxygen contents can give very different values."], "caution": "Some of these results are doubtful; see the notes after them.", "substrate": {"formula": "GeSb2Te4", "space_group": "R-3m", "lattice_lengths_A": [4.26, 4.26, 41.25], "face": "(0001)", "cells_in_the_ending": 1, "outer_planes_before_relaxing": "Te, Sb at 1.7 Å", "on_the_relaxed_bare_face": "each element's outermost atom lies at a depth of 0.0 Å for Te, 1.7 Å for Sb and 5.4 Å for Ge", "hse06_gap_eV": 0.12, "r2scan_rvv10_gap_without_spin_orbit_coupling_eV": 0.31, "spin_orbit_coupling_included": true, "bare_ionisation_energy_eV": 4.57, "bare_electron_affinity_eV": 4.44}, "film": {"formula": "Ag2SO4", "space_group": "Fddd", "lattice_lengths_A": [5.774, 10.155, 12.617], "face": "(001)", "cells_in_the_ending": 1, "outer_planes_before_relaxing": "O₂, Ag₂S at 0.9 Å, O₂ at 1.7 Å", "on_the_relaxed_bare_face": "each element's outermost atom lies at a depth of 0.0 Å for O, 0.9 Å for Ag and 0.9 Å for S", "note": "The lattice lengths are the unstrained crystal's, and the bare levels the strained film's.", "hse06_gap_eV": 3.16, "r2scan_rvv10_gap_without_spin_orbit_coupling_eV": 1.77, "spin_orbit_coupling_included": true, "bare_ionisation_energy_eV": 7.25, "bare_electron_affinity_eV": 4.1}, "fit": "4 cells of Ag₂SO₄(001) on 7 of GeSb₂Te₄(0001), with [1-10] along [41-50], in 110.0 Å² and 266 atoms; the film is strained by −2.4% and −3.9% in the plane and +3.7% along its normal", "values": {"valence_offset_eV": -1.64, "conduction_offset_eV": 1.39, "work_of_separation_J_per_m2": 0.39, "shortest_distance_across_A": 2.9, "interface_dipole_eV": 1.05, "alignment": "straddling (type I), with the lower conduction edge in GeSb₂Te₄ and the higher valence edge in GeSb₂Te₄"}, "standard_errors": {}, "definitions": {"valence_offset_eV": "The film's valence edge less the substrate's.", "conduction_offset_eV": "The film's conduction edge less the substrate's.", "work_of_separation_J_per_m2": "The energy to part the interface into two relaxed slabs, with the film still strained.", "shortest_distance_across_A": "The shortest distance between an atom of the substrate and one of the film.", "interface_dipole_eV": "How far joining raises the film's levels against the substrate's, from where a common vacuum level puts them."}, "search": ["the learned potential PET-MAD, with D3's dispersion, relaxed 32 placings, and has a work of separation of 0.35 J/m² for this one", "GeSb₂Te₄ ends, before relaxing and in one cell of its face, in Te, Sb at 1.7 Å", "Ag₂SO₄ ends, before relaxing and in one cell of its face, in O₂, Ag₂S at 0.9 Å, O₂ at 1.7 Å"], "other_endings": [], "bonding": "shortest distance across 2.90 Å (Ag–Te, the film's atom first); contacts within 1.17 times their covalent radii and 0.7 Å of both atoms' shortest: Ag–Te 3.6 per nm² at 2.90–3.05 Å", "structure": {"cell_A": [[-2.13, 11.067, 0.0], [-8.52, -7.378, 0.0], [0.0, 0.0, 60.48]], "symbols": "Te Sb Te Ge Te Sb Te Te Sb Te Ge Te Sb Te Te Sb Te Ge Te Sb Te Te Sb Te Ge Te Sb Te Te Sb Te Ge Te Sb Te Te Sb Te Ge Te Sb Te Te Sb Te Ge Te Sb Te Te Sb Te Ge Te Sb Te Te Sb Te Ge Te Sb Te Te Sb Te Ge Te Sb Te Te Sb Te Ge Te Sb Te Te Sb Te Ge Te Sb Te Te Sb Te Ge Te Sb Te Te Sb Te Ge Te Sb Te O O Ag Ag S O O O O Ag Ag S O O O O Ag Ag S O O O O Ag Ag S O O O O Ag Ag S O O O O Ag Ag S O O O O Ag Ag S O O O O Ag Ag S O O O O Ag Ag S O O O O Ag Ag S O O O O Ag Ag S O O O O Ag Ag S O O O O Ag Ag S O O O O Ag Ag S O O O O Ag Ag S O O O O Ag Ag S O O O O Ag Ag S O O O O Ag Ag S O O O O Ag Ag S O O O O Ag Ag S O O O O Ag Ag S O O O O Ag Ag S O O O O Ag Ag S O O O O Ag Ag S O O", "substrate_atoms": 98, "positions_from_the_learned_potential_A": [[-6.39, -1.23, 7.62], [-4.25, -2.46, 9.32], [-6.39, -3.69, 11.33], [-6.39, -1.23, 12.98], [-4.26, -2.46, 14.67], [-4.26, -0.0, 16.68], [-6.39, -1.23, 18.38], [-4.26, -2.46, 21.33], [-6.39, -3.69, 23.03], [-6.39, -1.23, 25.04], [-4.26, -2.46, 26.73], [-4.27, -0.04, 28.41], [-6.37, -1.22, 30.39], [-4.36, -2.52, 32.06], [-8.52, 2.46, 7.62], [-6.38, 1.23, 9.32], [-8.52, 0.0, 11.33], [-8.52, 2.46, 12.98], [-6.39, 1.23, 14.67], [-6.39, 3.69, 16.68], [-8.52, 2.46, 18.38], [-6.39, 1.23, 21.33], [-8.52, 0.0, 23.03], [-8.52, 2.46, 25.04], [-6.39, 1.23, 26.73], [-6.37, 3.63, 28.41], [-8.48, 2.45, 30.44], [-6.27, 1.24, 32.11], [-4.26, 2.46, 7.62], [-2.12, 1.23, 9.32], [-4.26, 0.0, 11.33], [-4.26, 2.46, 12.98], [-2.13, 1.23, 14.67], [-2.13, 3.69, 16.68], [-4.26, 2.46, 18.38], [-2.13, 1.23, 21.33], [-4.26, 0.0, 23.03], [-4.26, 2.46, 25.04], [-2.13, 1.23, 26.73], [-2.1, 3.74, 28.4], [-4.28, 2.46, 30.41], [-2.01, 1.21, 32.18], [-6.39, 6.15, 7.62], [-4.25, 4.92, 9.32], [-6.39, 3.69, 11.33], [-6.39, 6.15, 12.98], [-4.26, 4.92, 14.67], [-4.26, 7.38, 16.68], [-6.39, 6.15, 18.38], [-4.26, 4.92, 21.33], [-6.39, 3.69, 23.03], [-6.39, 6.15, 25.04], [-4.26, 4.92, 26.73], [-4.27, 7.41, 28.35], [-6.41, 6.17, 30.3], [-4.33, 4.95, 31.95], [-8.52, -4.92, 7.62], [-8.51, 4.92, 9.32], [-8.52, -7.38, 11.33], [-8.52, -4.92, 12.98], [-8.52, 4.92, 14.67], [-6.39, -3.69, 16.68], [-8.52, -4.92, 18.38], [-8.52, 4.92, 21.33], [-10.65, 3.69, 23.03], [-8.52, -4.92, 25.04], [-8.52, 4.92, 26.73], [-6.41, -3.66, 28.33], [-8.51, -4.95, 30.45], [-8.45, 4.88, 32.04], [-2.13, 6.15, 7.62], [-8.51, -2.46, 9.32], [-2.13, 3.69, 11.33], [-2.13, 6.15, 12.98], [-8.52, -2.46, 14.67], [-8.52, -0.0, 16.68], [-2.13, 6.15, 18.38], [-8.52, -2.46, 21.33], [-2.13, 3.69, 23.03], [-2.13, 6.15, 25.04], [-8.52, -2.46, 26.73], [-8.53, -0.01, 28.32], [-2.14, 6.08, 30.34], [-8.65, -2.45, 32.12], [-2.13, -1.23, 7.62], [-2.12, 8.61, 9.32], [-4.26, 7.38, 11.33], [-2.13, -1.23, 12.98], [-2.13, 8.61, 14.67], [-0.0, -0.0, 16.68], [-2.13, -1.23, 18.38], [-2.13, 8.61, 21.33], [-4.26, 7.38, 23.03], [-2.13, -1.23, 25.04], [-2.13, 8.61, 26.73], [-10.64, 3.68, 28.43], [-2.13, -1.28, 30.5], [-2.13, 8.63, 32.23], [-3.71, 6.08, 52.86], [-4.93, 8.17, 52.86], [-4.26, -1.51, 51.86], [-2.23, 4.71, 51.86], [-4.32, 7.13, 52.01], [-3.27, 7.76, 51.14], [-5.35, 6.5, 51.12], [-3.81, -1.68, 49.43], [-2.69, 4.87, 49.43], [-2.78, 7.42, 48.66], [-5.85, 6.84, 48.65], [-3.79, 4.36, 48.56], [-4.26, 5.47, 47.69], [-4.38, 8.79, 47.69], [-6.51, 6.95, 46.16], [-2.13, 7.31, 46.16], [-3.77, 8.74, 45.3], [-4.87, 5.52, 45.3], [-1.66, 6.21, 45.28], [-3.76, -2.52, 44.41], [-2.75, 5.71, 44.41], [-3.28, 8.48, 42.9], [-5.36, 5.78, 42.9], [-3.27, -2.78, 42.01], [-3.23, 5.97, 42.01], [-1.12, 3.44, 42.03], [-1.59, 4.54, 41.15], [-4.91, -1.35, 41.16], [-3.77, 5.89, 39.57], [-4.58, 8.16, 39.53], [-4.28, -1.66, 38.83], [-2.09, 4.48, 38.71], [-4.26, 6.97, 38.68], [-3.24, 7.33, 37.68], [-5.48, 6.48, 37.98], [-3.83, -1.8, 36.42], [-2.45, 4.43, 36.29], [-2.58, 7.34, 34.95], [-6.05, 6.61, 35.59], [-3.7, 4.22, 35.53], [-4.12, 5.52, 34.93], [-4.64, 8.41, 34.58], [-2.65, 0.54, 52.86], [-3.86, 2.63, 52.86], [-5.32, 4.03, 51.86], [-1.17, -0.83, 51.86], [-3.25, 1.59, 52.01], [-2.21, 2.23, 51.14], [-4.29, 0.97, 51.12], [-4.88, 3.86, 49.43], [-1.63, -0.66, 49.43], [-1.72, 1.89, 48.66], [-4.79, 1.31, 48.65], [-2.72, -1.17, 48.56], [-3.19, -0.07, 47.69], [-3.31, 3.26, 47.69], [-5.44, 1.42, 46.16], [-1.06, 1.78, 46.16], [-2.7, 3.21, 45.3], [-3.81, -0.02, 45.3], [-0.59, 0.67, 45.28], [-4.83, 3.02, 44.41], [-1.68, 0.18, 44.41], [-2.21, 2.94, 42.9], [-4.29, 0.25, 42.9], [-4.34, 2.75, 42.01], [-2.17, 0.44, 42.01], [-2.19, 8.97, 42.03], [-2.66, 10.08, 41.15], [-5.98, 4.18, 41.16], [-2.77, 0.28, 39.54], [-3.51, 2.57, 39.52], [-5.31, 3.92, 38.83], [-3.2, 10.04, 38.56], [-3.21, 1.39, 38.66], [-2.15, 1.73, 37.68], [-4.42, 0.97, 37.91], [-4.79, 3.72, 36.41], [-1.64, -0.82, 35.94], [-1.71, 1.64, 35.07], [-4.79, 1.16, 35.49], [-2.87, -1.43, 35.35], [-3.52, -0.45, 34.43], [-3.48, 3.21, 34.46], [-7.97, 2.39, 52.86], [-9.19, 4.48, 52.86], [-8.52, -5.2, 51.86], [-6.49, 1.02, 51.86], [-8.58, 3.44, 52.01], [-7.53, 4.07, 51.14], [-9.61, 2.81, 51.12], [-8.07, -5.37, 49.43], [-6.95, 1.18, 49.43], [-7.04, 3.74, 48.66], [-10.11, 3.15, 48.65], [-8.05, 0.67, 48.56], [-8.52, 1.78, 47.69], [-8.64, 5.1, 47.69], [-2.25, 10.64, 46.16], [-6.39, 3.62, 46.16], [-8.03, 5.05, 45.3], [-9.13, 1.83, 45.3], [-5.92, 2.52, 45.28], [-8.02, -6.21, 44.41], [-7.01, 2.02, 44.41], [-7.54, 4.79, 42.9], [-9.62, 2.09, 42.9], [-7.53, -6.47, 42.01], [-7.49, 2.28, 42.01], [-5.38, -0.25, 42.03], [-5.85, 0.85, 41.15], [-0.65, 2.34, 41.16], [-8.36, 2.44, 39.56], [-9.08, 4.74, 39.6], [-8.67, -5.0, 38.66], [-6.52, 1.21, 38.81], [-8.66, 3.63, 38.71], [-7.43, 4.04, 37.98], [-9.71, 3.31, 37.73], [-8.42, -4.73, 36.18], [-6.96, 1.2, 36.38], [-6.94, 3.84, 35.58], [-10.46, 3.13, 34.39], [-8.06, 0.86, 35.44], [-8.28, 2.02, 34.54], [-8.96, 4.86, 35.1], [-6.91, -3.15, 52.86], [-8.12, -1.06, 52.86], [-9.58, 0.34, 51.86], [-5.43, -4.52, 51.86], [-7.51, -2.1, 52.01], [-6.47, -1.46, 51.14], [-8.54, -2.72, 51.12], [-9.14, 0.17, 49.43], [-5.89, -4.35, 49.43], [-5.98, -1.8, 48.66], [-9.05, -2.38, 48.65], [-6.98, -4.86, 48.56], [-7.45, -3.76, 47.69], [-7.57, -0.43, 47.69], [-1.18, 5.1, 46.16], [-5.32, -1.91, 46.16], [-6.96, -0.48, 45.3], [-8.07, -3.7, 45.3], [-4.85, -3.01, 45.28], [-9.09, -0.67, 44.41], [-5.94, -3.51, 44.41], [-6.47, -0.75, 42.9], [-8.55, -3.44, 42.9], [-8.6, -0.94, 42.01], [-6.43, -3.25, 42.01], [-6.45, 5.28, 42.03], [-6.92, 6.39, 41.15], [-1.72, 7.87, 41.16], [-7.3, -3.07, 39.52], [-7.99, -0.75, 39.58], [-9.75, 0.55, 38.68], [-5.46, -4.37, 38.85], [-7.58, -1.87, 38.68], [-6.37, -1.47, 37.92], [-8.66, -2.17, 37.71], [-9.29, 0.53, 36.2], [-6.03, -4.37, 36.47], [-6.03, -1.77, 35.53], [-9.09, -2.29, 35.08], [-7.09, -4.8, 35.51], [-7.05, -3.88, 34.35], [-7.66, -0.34, 34.63]], "relaxed_positions_A": [[-6.39, -1.23, 7.62], [-4.25, -2.46, 9.32], [-6.39, -3.69, 11.33], [-6.39, -1.23, 12.98], [-4.26, -2.46, 14.67], [-4.26, 0.0, 16.68], [-6.39, -1.23, 18.38], [-4.26, -2.46, 21.33], [-6.39, -3.69, 23.03], [-6.39, -1.23, 25.04], [-4.26, -2.46, 26.73], [-4.27, -0.04, 28.44], [-6.37, -1.21, 30.43], [-4.36, -2.52, 32.11], [-8.52, 2.46, 7.62], [-6.38, 1.23, 9.32], [-8.52, 0.0, 11.33], [-8.52, 2.46, 12.98], [-6.39, 1.23, 14.67], [-6.39, 3.69, 16.68], [-8.52, 2.46, 18.38], [-6.39, 1.23, 21.33], [-8.52, 0.0, 23.03], [-8.52, 2.46, 25.04], [-6.39, 1.23, 26.73], [-6.37, 3.63, 28.44], [-8.49, 2.44, 30.47], [-6.28, 1.24, 32.15], [-4.26, 2.46, 7.62], [-2.12, 1.23, 9.32], [-4.26, 0.0, 11.33], [-4.26, 2.46, 12.98], [-2.13, 1.23, 14.67], [-2.13, 3.69, 16.68], [-4.26, 2.46, 18.38], [-2.13, 1.23, 21.33], [-4.26, 0.0, 23.03], [-4.26, 2.46, 25.04], [-2.13, 1.23, 26.73], [-2.11, 3.71, 28.42], [-4.29, 2.48, 30.42], [-1.99, 1.2, 32.25], [-6.39, 6.15, 7.62], [-4.25, 4.92, 9.32], [-6.39, 3.69, 11.33], [-6.39, 6.15, 12.98], [-4.26, 4.92, 14.67], [-4.26, 7.38, 16.68], [-6.39, 6.15, 18.38], [-4.26, 4.92, 21.33], [-6.39, 3.69, 23.03], [-6.39, 6.15, 25.04], [-4.26, 4.92, 26.73], [-4.27, 7.41, 28.38], [-6.41, 6.18, 30.32], [-4.34, 4.95, 31.99], [-8.52, -4.92, 7.62], [-8.51, 4.92, 9.32], [-8.52, -7.38, 11.33], [-8.52, -4.92, 12.98], [-8.52, 4.92, 14.67], [-6.39, -3.69, 16.68], [-8.52, -4.92, 18.38], [-8.52, 4.92, 21.33], [-10.65, 3.69, 23.03], [-8.52, -4.92, 25.04], [-8.52, 4.92, 26.73], [-6.42, -3.67, 28.36], [-8.51, -4.95, 30.51], [-8.44, 4.88, 32.07], [-2.13, 6.15, 7.62], [-8.51, -2.46, 9.32], [-2.13, 3.69, 11.33], [-2.13, 6.15, 12.98], [-8.52, -2.46, 14.67], [-8.52, 0.0, 16.68], [-2.13, 6.15, 18.38], [-8.52, -2.46, 21.33], [-2.13, 3.69, 23.03], [-2.13, 6.15, 25.04], [-8.52, -2.46, 26.73], [-8.53, -0.0, 28.36], [-2.14, 6.08, 30.37], [-8.66, -2.45, 32.18], [-2.13, -1.23, 7.62], [-2.12, 8.61, 9.32], [-4.26, 7.38, 11.33], [-2.13, -1.23, 12.98], [-2.13, 8.61, 14.67], [0.0, 0.0, 16.68], [-2.13, -1.23, 18.38], [-2.13, 8.61, 21.33], [-4.26, 7.38, 23.03], [-2.13, -1.23, 25.04], [-2.13, 8.61, 26.73], [-10.64, 3.68, 28.46], [-2.13, -1.27, 30.56], [-2.13, 8.6, 32.25], [-3.71, 6.09, 52.79], [-4.93, 8.18, 52.8], [-4.26, -1.49, 51.8], [-2.23, 4.72, 51.79], [-4.32, 7.14, 51.95], [-3.27, 7.78, 51.07], [-5.35, 6.52, 51.05], [-3.82, -1.66, 49.36], [-2.7, 4.89, 49.36], [-2.79, 7.44, 48.59], [-5.86, 6.86, 48.58], [-3.79, 4.38, 48.5], [-4.26, 5.48, 47.63], [-4.38, 8.81, 47.63], [-6.51, 6.97, 46.09], [-2.13, 7.33, 46.09], [-3.77, 8.76, 45.24], [-4.87, 5.54, 45.23], [-1.66, 6.23, 45.22], [-3.76, -2.5, 44.35], [-2.75, 5.73, 44.35], [-3.28, 8.5, 42.83], [-5.36, 5.8, 42.83], [-3.28, -2.76, 41.94], [-3.23, 5.99, 41.94], [-1.13, 3.46, 41.96], [-1.6, 4.56, 41.09], [-4.91, -1.34, 41.09], [-3.77, 5.89, 39.56], [-4.58, 8.16, 39.5], [-4.29, -1.64, 38.79], [-2.09, 4.47, 38.69], [-4.26, 6.97, 38.66], [-3.24, 7.33, 37.65], [-5.48, 6.48, 37.96], [-3.83, -1.85, 36.43], [-2.46, 4.4, 36.3], [-2.57, 7.32, 34.98], [-6.03, 6.6, 35.59], [-3.72, 4.21, 35.54], [-4.1, 5.52, 34.93], [-4.62, 8.41, 34.59], [-2.65, 0.56, 52.79], [-3.87, 2.65, 52.8], [-5.32, 4.04, 51.8], [-1.17, -0.81, 51.79], [-3.25, 1.61, 51.95], [-2.21, 2.25, 51.07], [-4.29, 0.99, 51.05], [-4.88, 3.87, 49.36], [-1.63, -0.64, 49.36], [-1.72, 1.91, 48.59], [-4.79, 1.32, 48.58], [-2.72, -1.15, 48.5], [-3.19, -0.05, 47.63], [-3.32, 3.28, 47.63], [-5.44, 1.43, 46.09], [-1.07, 1.8, 46.09], [-2.7, 3.23, 45.24], [-3.81, 0.0, 45.23], [-0.59, 0.69, 45.22], [-4.83, 3.04, 44.35], [-1.68, 0.2, 44.35], [-2.22, 2.96, 42.83], [-4.3, 0.27, 42.83], [-4.34, 2.77, 41.94], [-2.17, 0.45, 41.94], [-2.19, 8.99, 41.96], [-2.66, 10.1, 41.09], [-5.98, 4.2, 41.09], [-2.76, 0.28, 39.5], [-3.49, 2.57, 39.46], [-5.29, 3.92, 38.81], [-3.2, 10.01, 38.52], [-3.2, 1.38, 38.61], [-2.13, 1.71, 37.63], [-4.4, 0.97, 37.84], [-4.82, 3.75, 36.43], [-1.64, -0.84, 35.97], [-1.7, 1.64, 35.1], [-4.82, 1.18, 35.42], [-2.86, -1.45, 35.38], [-3.52, -0.46, 34.47], [-3.51, 3.18, 34.49], [-7.97, 2.41, 52.79], [-9.19, 4.5, 52.8], [-8.52, -5.18, 51.8], [-6.49, 1.03, 51.79], [-8.58, 3.46, 51.95], [-7.53, 4.09, 51.07], [-9.61, 2.83, 51.05], [-8.08, -5.35, 49.36], [-6.96, 1.2, 49.36], [-7.05, 3.75, 48.59], [-10.12, 3.17, 48.58], [-8.05, 0.69, 48.5], [-8.52, 1.8, 47.63], [-8.64, 5.12, 47.63], [-2.25, 10.66, 46.09], [-6.39, 3.64, 46.09], [-8.03, 5.07, 45.24], [-9.13, 1.85, 45.23], [-5.92, 2.54, 45.22], [-8.02, -6.19, 44.35], [-7.01, 2.04, 44.35], [-7.54, 4.81, 42.83], [-9.62, 2.11, 42.83], [-7.54, -6.45, 41.94], [-7.49, 2.3, 41.94], [-5.39, -0.23, 41.96], [-5.86, 0.87, 41.09], [-0.65, 2.35, 41.09], [-8.35, 2.45, 39.53], [-9.09, 4.75, 39.58], [-8.65, -4.98, 38.61], [-6.51, 1.2, 38.77], [-8.66, 3.64, 38.68], [-7.43, 4.06, 37.95], [-9.71, 3.32, 37.7], [-8.41, -4.64, 36.12], [-6.96, 1.25, 36.37], [-6.97, 3.86, 35.58], [-10.47, 3.16, 34.41], [-8.07, 0.89, 35.46], [-8.32, 2.04, 34.54], [-8.98, 4.88, 35.1], [-6.91, -3.13, 52.79], [-8.13, -1.04, 52.8], [-9.58, 0.36, 51.8], [-5.43, -4.5, 51.79], [-7.51, -2.08, 51.95], [-6.47, -1.44, 51.07], [-8.55, -2.7, 51.05], [-9.14, 0.18, 49.36], [-5.89, -4.33, 49.36], [-5.98, -1.78, 48.59], [-9.05, -2.37, 48.58], [-6.98, -4.84, 48.5], [-7.45, -3.74, 47.63], [-7.58, -0.41, 47.63], [-1.19, 5.12, 46.09], [-5.33, -1.89, 46.09], [-6.96, -0.46, 45.24], [-8.07, -3.69, 45.23], [-4.85, -3.0, 45.22], [-9.09, -0.65, 44.35], [-5.94, -3.49, 44.35], [-6.48, -0.73, 42.83], [-8.56, -3.42, 42.83], [-8.6, -0.92, 41.94], [-6.43, -3.23, 41.94], [-6.45, 5.3, 41.96], [-6.92, 6.41, 41.09], [-1.72, 7.89, 41.09], [-7.33, -3.06, 39.46], [-7.96, -0.74, 39.54], [-9.75, 0.57, 38.66], [-5.48, -4.36, 38.83], [-7.59, -1.85, 38.63], [-6.38, -1.46, 37.86], [-8.68, -2.12, 37.66], [-9.29, 0.58, 36.23], [-6.01, -4.37, 36.48], [-6.02, -1.76, 35.47], [-9.1, -2.29, 35.09], [-7.07, -4.77, 35.5], [-6.96, -3.86, 34.34], [-7.69, -0.32, 34.65]], "largest_force_eV_per_A": 0.053}, "notes_on_the_results": {"warnings": ["Spin–orbit coupling may close or invert GeSb₂Te₄'s gap, so its edges may be out by a few tenths of an eV.", "The slab of Ag₂SO₄ carries a field, by which its levels are put 0.17 eV higher at the interface than in its middle. The values are less sure for that.", "The comparison with measurements had no search of the whole zone, and took every spin–orbit shift from r²SCAN, so it doesn't test how the edges of GeSb₂Te₄ are found here."]}, "run_times": ["structure search with the learned potential PET-MAD and D3 (266 atoms): 1,544 s on 16 vCPUs (AMD EPYC).", "r²SCAN+rVV10 potentials and edges of a bulk crystal in our DFT code, 2 runs (7 to 14 atoms): 7 to 18 s each on 16 vCPUs (AMD EPYC, Intel Xeon).", "HSE06 band edges of a bulk crystal in our DFT code, 2 runs (7 to 14 atoms): 24 to 31 s each on 16 vCPUs (AMD EPYC).", "r²SCAN+rVV10 relaxation of a slab in our DFT code, 3 runs (98 to 266 atoms): 146 to 1,460 s each on 16 vCPUs (AMD EPYC, Intel Xeon).", "r²SCAN+rVV10 single point of a slab in our DFT code, 3 runs (98 to 266 atoms): 68 to 578 s each on 16 vCPUs (AMD EPYC, Intel Xeon).", "HSE06 band edges of GeSb₂Te₄, at listed points and over the zone, in our DFT code (7 atoms): 35 s on 16 vCPUs (Intel Xeon).", "HSE06 band edges of GeSb₂Te₄ over the zone, without and with spin–orbit coupling, each started from r²SCAN, in our DFT code (7 atoms): 131 s on 16 vCPUs (Intel Xeon).", "HSE06 band edges of Ag₂SO₄, at listed points and over the zone, in our DFT code (14 atoms): 24 s on 16 vCPUs (AMD EPYC)."]}